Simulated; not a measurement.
{"material": "Pm-3m VIr₃(100) on Pa-3 RuS₂(100)", "family": "metals on semiconductors and insulators", "design": {"substrate": "RuS2", "film": "VIr3", "fit": 1}, "method": "One abrupt interface between two stoichiometric slabs in vacuum, at 0 K, with the film strained to the substrate. Each crystal was relaxed beforehand in r²SCAN+rVV10 in VASP. The learned potential PET-MAD ranked its faces and endings, and with D3 chose the arrangement, and but for a ferromagnet set the film's thinning and inner displacements and each slab's far face, which DFT holds as they are. r²SCAN+rVV10 in our DFT code (PAW, 480 eV, dipole correction) relaxed up to 6 Å on each side of the interface, and the same atoms of each slab alone, for up to three pairs of endings. The values are those of the pair with the highest work of separation less what its two cuts cost in the potential. Band edges are those of the unstrained bulk crystals in HSE06, plus any spin–orbit shift from r²SCAN in VASP, lined up by the atoms' potentials in each slab's middle, and followed to the interface along any field there.", "check_against_measurements": {"summary": "The barriers were compared with published measurements on 249 pairs, whatever face was measured and with a pair's two barriers related by its measured gap, and were 0.45 eV off for electrons and 0.53 for holes (root mean square), with the largest misses on wide gaps. Their differences between two substrates under one metal beat predicting none, though for electrons only narrowly without the gaps of over 5 eV, but those between two metals on one substrate didn't: they were 0.44 eV off against 0.38, though 70% of those measured at 0.2 eV or more had the right sign. The works were compared with those of 62 pairs, mostly from liquid drops on ceramics or glass and then raised by 28% (the median by which the solid metals' calculated surface energies exceed their liquids' measured surface tensions), and were 0.76 J/m² too high on average, most of all on nitrides, SiC and diamond, and their differences were worse than predicting none (1.04 against 0.54 J/m²). The dipole is unchecked. Where two metals' barriers were calculated to differ by 0.65 eV or more, the measured difference was typically a third of that, so a ranking of metals is the calculation's, and may not hold in real contacts. The 25 electron barriers that were calculated at 0.6 eV or less, with 1.5 eV or more for holes, were 0.5 eV too low on average. About a fifth of the library was added after this comparison: most of its magnets, ordered alloys and semimetals, every crystal of over 24 atoms, and those with Pr, Nd or a noble gas. Eleven electron barriers with those metals, seven of them Cr's, were then 0.77 eV off, or 0.43 without Cr on BN, which was 2.2 eV too low. Three more were stopped unfinished.", "properties": {"electron barrier": {"bar": "missed, with an error in a change of substrate of 0.63 eV, against a bar of 0.40 and 1.31 for predicting no change", "least_change_taken_as_resolved": "0.65 eV"}, "hole barrier": {"bar": "missed, with an error in a change of substrate of 0.80 eV, against a bar of 0.40 and 1.71 for predicting no change", "least_change_taken_as_resolved": "0.8 eV"}}, "failed": {"a barrier's change between two metals on one substrate": "an error of 0.44 eV, against a bar of 0.40 and 0.38 for predicting no change", "work of separation": "an error in a change of 1.04 J/m², against a bar of 0.45 and 0.54 for predicting no change"}}, "known_limit": "Against measurements of liquid metals on crystals with a gap, this method's works of separation did worse than predicting no change. They are those of ideal, clean faces, and can be many times the measured ones, above all on diamond, SiC and nitrides. Where a line on other endings gives only their values, their warnings weren't printed. Such an ending may have a field, charge in its bands, next to no gap or rearranged atoms, as about half of those in a test of junctions did.", "warnings": ["Nothing tests whether the two crystals would react, or whether this interface could be grown. Other faces, endings or oxygen contents can give very different values."], "caution": "Some of these results are doubtful; see the notes after them.", "substrate": {"formula": "RuS2", "space_group": "Pa-3", "lattice_lengths_A": [5.618, 5.618, 5.618], "face": "(100)", "cells_in_the_ending": 1, "outer_planes_before_relaxing": "S₂, Ru₂ at 0.6 Å, S₂ at 1.3 Å, S₂ at 2.8 Å", "hse06_gap_eV": 1.75, "spin_orbit_coupling_included": true, "bare_ionisation_energy_eV": 6.11, "bare_electron_affinity_eV": 4.36}, "film": {"formula": "VIr3", "space_group": "Pm-3m", "lattice_lengths_A": [3.8, 3.8, 3.8], "face": "(100)", "cells_in_the_ending": 1, "outer_planes_before_relaxing": "VIr, Ir₂ at 1.9 Å", "bare_work_function_eV": 5.1}, "fit": "2 cells of VIr₃(100) on 1 of RuS₂(100), with [01-1] along [010], in 31.6 Å² and 80 atoms; the film is strained by +4.5% and +4.5% in the plane and −2.9% along its normal", "values": {"electron_barrier_eV": 0.06, "hole_barrier_eV": 1.68, "work_of_separation_J_per_m2": 3.58, "shortest_distance_across_A": 2.32, "interface_dipole_eV": 0.67}, "standard_errors": {"electron_barrier_eV": 0.2, "hole_barrier_eV": 0.2}, "definitions": {"electron_barrier_eV": "The substrate's conduction edge less the Fermi level.", "hole_barrier_eV": "The Fermi level less the substrate's valence edge.", "work_of_separation_J_per_m2": "The energy to part the interface into two relaxed slabs, with the film still strained.", "shortest_distance_across_A": "The shortest distance between an atom of the substrate and one of the film.", "interface_dipole_eV": "How far joining raises the film's levels against the substrate's, from where a common vacuum level puts them.", "standard_errors": "Rough allowances for tied endings, a field in a slab or charge in r²SCAN's bands. They aren't statistical, and leave out the method's own error."}, "search": ["the learned potential PET-MAD, with D3's dispersion, relaxed 32 placings of 2 pairs of endings, and has a work of separation of 3.64 J/m² for this one", "RuS₂ ends, before relaxing and in one cell of its face, in S₂, Ru₂ at 0.6 Å, S₂ at 1.3 Å, S₂ at 2.8 Å", "VIr₃ ends, before relaxing and in one cell of its face, in VIr, Ir₂ at 1.9 Å"], "other_endings": ["in the same DFT with VIr₃ ending in Ir₂, VIr at 1.9 Å, which ranks 0.63 J/m² behind: electron barrier 0.30 eV, hole barrier 1.44 eV, dipole +0.57 eV and work of separation 2.98 J/m²"], "bonding": "shortest distance across 2.32 Å (V–S, the film's atom first); contacts within 1.17 times their covalent radii and 0.7 Å of both atoms' shortest: V–S 9.5 per nm² at 2.32–2.74 Å, Ir–S 9.5 per nm² at 2.40–2.46 Å, V–Ru 6.3 per nm² at 2.64–2.66 Å, Ir–Ru 9.5 per nm² at 2.90–3.09 Å", "structure": {"cell_A": [[5.618, 0.0, 0.0], [0.0, 5.618, 0.0], [0.0, 0.0, 50.4]], "symbols": "S S Ru Ru S S S S Ru Ru S S S S Ru Ru S S S S Ru Ru S S S S Ru Ru S S S S Ru Ru S S S S Ru Ru S S S S Ru Ru S S Ir Ir V Ir Ir Ir V Ir Ir Ir V Ir Ir Ir V Ir Ir Ir V Ir Ir Ir V Ir Ir Ir V Ir Ir Ir V Ir", "substrate_atoms": 48, "positions_from_the_learned_potential_A": [[3.44, 3.38, 7.55], [4.99, 0.56, 7.54], [5.59, 2.7, 8.24], [2.85, 5.5, 8.24], [2.18, 2.1, 8.75], [0.63, 4.91, 8.75], [3.43, 4.97, 10.32], [5.0, 2.16, 10.31], [5.61, 5.61, 10.96], [2.82, 2.8, 10.96], [2.17, 0.63, 11.6], [0.64, 3.44, 11.6], [3.44, 3.44, 13.14], [4.99, 0.63, 13.14], [0.0, 2.81, 13.77], [2.81, 0.0, 13.77], [2.18, 2.18, 14.4], [0.63, 4.99, 14.4], [3.44, 4.99, 15.95], [4.99, 2.18, 15.95], [0.0, 0.0, 16.58], [2.81, 2.81, 16.58], [2.18, 0.63, 17.21], [0.63, 3.44, 17.21], [3.44, 3.44, 18.76], [4.99, 0.63, 18.76], [0.0, 2.81, 19.39], [2.81, 0.0, 19.39], [2.18, 2.18, 20.01], [0.63, 4.99, 20.01], [3.44, 4.99, 21.57], [4.99, 2.18, 21.57], [0.0, 0.0, 22.19], [2.81, 2.81, 22.19], [2.18, 0.63, 22.82], [0.63, 3.44, 22.82], [3.44, 3.43, 24.38], [4.99, 0.62, 24.37], [5.61, 2.8, 25.01], [2.81, 5.6, 25.02], [2.18, 2.17, 25.68], [0.63, 4.96, 25.64], [3.48, 4.97, 27.15], [4.92, 2.15, 27.12], [5.54, 0.08, 27.81], [2.87, 2.85, 27.89], [2.04, 0.7, 28.46], [0.72, 3.57, 28.64], [3.69, 0.5, 42.86], [0.89, 0.52, 42.86], [2.3, 1.92, 41.28], [2.28, 4.72, 41.15], [3.69, 0.51, 39.27], [0.88, 0.51, 39.27], [2.28, 1.92, 37.47], [2.28, 4.73, 37.47], [3.69, 0.51, 35.63], [0.88, 0.51, 35.63], [2.29, 1.9, 33.86], [2.27, 4.75, 33.76], [3.69, 0.53, 31.9], [0.84, 0.49, 31.88], [2.29, 1.97, 30.36], [2.34, 4.6, 30.11], [0.88, 3.31, 42.86], [3.7, 3.33, 42.86], [5.11, 4.73, 41.28], [5.09, 1.91, 41.15], [0.88, 3.32, 39.27], [3.69, 3.32, 39.27], [5.09, 4.72, 37.47], [5.09, 1.92, 37.47], [0.88, 3.32, 35.63], [3.69, 3.32, 35.63], [5.11, 4.75, 33.88], [5.1, 1.89, 33.78], [0.84, 3.33, 31.95], [3.73, 3.33, 31.97], [5.03, 4.8, 30.22], [5.08, 1.93, 29.99]], "relaxed_positions_A": [[3.44, 3.38, 7.55], [4.99, 0.56, 7.54], [5.59, 2.7, 8.24], [2.85, 5.5, 8.24], [2.18, 2.1, 8.75], [0.63, 4.91, 8.75], [3.43, 4.97, 10.32], [5.0, 2.16, 10.31], [5.61, 5.61, 10.96], [2.82, 2.8, 10.96], [2.17, 0.63, 11.6], [0.64, 3.44, 11.6], [3.44, 3.44, 13.14], [4.99, 0.63, 13.14], [0.0, 2.81, 13.77], [2.81, 0.0, 13.77], [2.18, 2.18, 14.4], [0.63, 4.99, 14.4], [3.44, 4.99, 15.95], [4.99, 2.18, 15.95], [0.0, 0.0, 16.58], [2.81, 2.81, 16.58], [2.18, 0.63, 17.21], [0.63, 3.44, 17.21], [3.44, 3.44, 18.76], [4.99, 0.63, 18.76], [0.0, 2.81, 19.39], [2.81, 0.0, 19.39], [2.18, 2.18, 20.01], [0.63, 4.99, 20.01], [3.44, 4.99, 21.57], [4.99, 2.18, 21.57], [0.0, 0.0, 22.19], [2.81, 2.81, 22.19], [2.18, 0.63, 22.82], [0.63, 3.44, 22.82], [3.44, 3.43, 24.38], [4.99, 0.62, 24.36], [5.61, 2.8, 25.0], [2.81, 5.6, 25.02], [2.19, 2.17, 25.67], [0.63, 4.97, 25.64], [3.47, 4.99, 27.18], [4.97, 2.16, 27.11], [5.54, 0.08, 27.81], [2.93, 2.84, 27.94], [2.07, 0.67, 28.42], [0.72, 3.54, 28.63], [3.62, 0.51, 42.82], [0.82, 0.53, 42.82], [2.23, 1.93, 41.25], [2.21, 4.73, 41.12], [3.62, 0.52, 39.24], [0.81, 0.52, 39.24], [2.21, 1.93, 37.44], [2.21, 4.74, 37.44], [3.62, 0.52, 35.59], [0.81, 0.52, 35.59], [2.23, 1.92, 33.85], [2.21, 4.75, 33.76], [3.64, 0.52, 31.86], [0.76, 0.49, 31.87], [2.19, 1.97, 30.34], [2.26, 4.61, 30.13], [0.81, 3.32, 42.82], [3.63, 3.34, 42.82], [5.04, 4.74, 41.25], [5.02, 1.92, 41.12], [0.81, 3.33, 39.24], [3.62, 3.33, 39.24], [5.02, 4.73, 37.44], [5.02, 1.93, 37.44], [0.81, 3.33, 35.59], [3.62, 3.33, 35.59], [5.02, 4.77, 33.86], [5.02, 1.91, 33.78], [0.77, 3.33, 31.95], [3.67, 3.32, 31.94], [4.98, 4.77, 30.22], [5.05, 1.98, 30.02]], "largest_force_eV_per_A": 0.054}, "notes_on_the_results": {"warnings": ["The Fermi level has reached r²SCAN's own conduction band, whose carriers hold it back, so the barriers are less sure. The edges are read just behind the relaxed atoms."]}, "run_times": ["structure search with the learned potential PET-MAD and D3 (80 atoms): 213 s on 16 vCPUs (AMD EPYC).", "r²SCAN+rVV10 potentials and edges of a bulk crystal in our DFT code (12 atoms): 5 s on 16 vCPUs (AMD EPYC).", "HSE06 band edges of a bulk crystal in our DFT code (12 atoms): 9 s on 16 vCPUs (AMD EPYC).", "r²SCAN+rVV10 relaxation of a slab in our DFT code, 5 runs (32 to 80 atoms): 35 to 246 s each on 16 vCPUs (AMD EPYC).", "r²SCAN+rVV10 single point of a slab in our DFT code, 5 runs (32 to 80 atoms): 22 to 133 s each on 16 vCPUs (AMD EPYC)."]}